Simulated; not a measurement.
{"series": "Pairs of an interstitial H with a defect on a site of As in zinc-blende AlAs, at the charge 0", "what_changes": "the partner", "about": "These values are gathered from the members' own records, and the series may have further members that aren't given here. A pair of members is compared in the methods that have both. The methods disagree on it if two put it in opposite orders, each by more than any stated margin, and it's otherwise too close to tell if one is within that margin. Signs are counted likewise. A percentage is null where the mean size is within the margin. Agreement between methods doesn't show that they're right.", "quantities": [{"quantity": "the relaxation volume, in Å³", "methods_and_checks": ["Plane-wave PAW DFT, from supercells' stresses, with each method on its own lattice. Against measurements, and as a share of their mean size, HSE06 missed the volumes of 12 dopants in Si, Ge, GaAs and diamond by 20% on average, the pressure shifts of 16 levels in Si, Ge, GaAs and InP by 19%, and the traceless dipoles of 6 defects in Si and diamond by 26%, with every clear sign right. Most of those levels' shifts are largely the band's own. No other host was checked, and so no oxide or nitride."], "members": [{"member": "C on a site of As", "HSE06": -13.6, "DD-r²SCAN": -13.5, "r²SCAN": -13.7}, {"member": "O on a site of As", "HSE06": -22.0, "DD-r²SCAN": -21.5, "r²SCAN": -21.5}, {"member": "Te on a site of As", "HSE06": 11.9, "DD-r²SCAN": 12.3, "r²SCAN": 12.4}, {"member": "a vacancy of As", "HSE06": -17.6, "DD-r²SCAN": -16.7, "r²SCAN": -16.7}], "agreement": {"margin": 0.7, "all methods": {"on_each_member's_sign": {"agree": 4, "disagree": 0}, "on_each_pair's_order": {"agree": 6, "disagree": 0}}, "DD-r²SCAN against HSE06": {"on_each_member's_sign": {"agree": 4, "disagree": 0}, "on_each_pair's_order": {"agree": 6, "disagree": 0}, "mean_difference": 0.475, "mean_absolute_difference_as_percent_of_the_mean_size": 2.9, "mean_absolute_difference_in_changes_between_members_as_percent_of_their_mean_size": 2.4}, "r²SCAN against HSE06": {"on_each_member's_sign": {"agree": 4, "disagree": 0}, "on_each_pair's_order": {"agree": 6, "disagree": 0}, "mean_difference": 0.45, "mean_absolute_difference_as_percent_of_the_mean_size": 3.1, "mean_absolute_difference_in_changes_between_members_as_percent_of_their_mean_size": 2.8}}}]}